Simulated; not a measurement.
{"material": "F-43m GaP(100) on P6₃mc GaN(11-20)", "family": "junctions of semiconductors and insulators", "design": {"substrate": "GaN", "film": "GaP", "fit": 1}, "method": "One abrupt interface between two stoichiometric slabs in vacuum, at 0 K, with the film strained to the substrate. Indices are on the axes of each space group's standard setting. Each crystal was relaxed beforehand in r²SCAN+rVV10 in VASP. The learned potential PET-MAD ranked its faces and endings, and with D3 chose the arrangement, and but for magnetic metals and some other magnets set the film's thinning and inner displacements and each slab's far face, which DFT holds as they are. r²SCAN+rVV10 in our DFT code (PAW, 480 eV, dipole correction) relaxed up to 6 Å on each side of the interface, and the same atoms of each slab alone, for up to three pairs of endings. The values are those of the pair with the highest work of separation less the cost of its two cuts, which is the potential's less what the bare slabs gain in DFT. Band edges are those of the unstrained bulk crystals in HSE06, plus any spin–orbit shift from r²SCAN in VASP, lined up by the atoms' potentials in each slab's middle, and followed to the interface along any field there.", "check_against_measurements": {"summary": "The valence offsets were compared with published measurements on 103 pairs, whatever face was measured, and the conduction offsets on 40, many of them derived from measured gaps. They were 0.91 and 0.93 eV off (root mean square). Half of the valence offsets were within 0.38 eV, but 19 missed by over 1 eV, and the worst by 3.9 eV. Sorted afterwards, those with a face that is said to be made neutral by a partly filled plane, or with a warning of a field, did no better than predicting no change, and those with a gap of over 6 eV were about 1.2 eV off. The work and the dipole are unchecked. About a fifth of the library was added after this comparison: most of its magnets, ordered alloys and semimetals, every crystal of over 24 atoms, and those with Pr, Nd or a noble gas.", "properties": {"valence offset": {"bar": "missed, with a mean error in a change of 0.92 eV, against a bar of 0.35 and 1.76 for predicting no change", "least_change_taken_as_resolved": "0.95 eV"}, "conduction offset": {"bar": "missed, with a mean error in a change of 0.70 eV, against a bar of 0.35 and 1.42 for predicting no change", "least_change_taken_as_resolved": "0.95 eV"}}}, "known_limit": "Our DFT code often warns that a k-mesh, which is shifted off Γ, lacks the crystal's symmetry. For 107 bulk crystals with that warning, the HSE06 gaps were within 0.1 eV of VASP's. Its effect on the slabs is untested.", "warnings": ["Nothing tests how far the two crystals would react in time, or whether this interface could be grown. Other faces, endings or oxygen contents can give very different values."], "caution": "Some of these results are doubtful; see the notes after them.", "substrate": {"formula": "GaN", "space_group": "P6_3mc", "lattice_lengths_A": [3.182, 3.182, 5.183], "face": "(11-20)", "cells_in_the_ending": 1, "outer_planes_before_relaxing": "Ga₂N₂, Ga₂N₂ at 1.6 Å", "on_the_relaxed_bare_face": "each element's outermost atom lies at a depth of 0.0 Å for N and 0.2 Å for Ga", "hse06_gap_eV": 3.2, "r2scan_rvv10_gap_without_spin_orbit_coupling_eV": 2.32, "spin_orbit_coupling_included": true, "bare_ionisation_energy_eV": 6.63, "bare_electron_affinity_eV": 3.43}, "film": {"formula": "GaP", "space_group": "F-43m", "lattice_lengths_A": [5.434, 5.434, 5.434], "face": "(100)", "cells_in_the_ending": 2, "outer_planes_before_relaxing": "Ga, P₂ at 1.4 Å, Ga₂ at 2.7 Å", "on_the_relaxed_bare_face": "each element's outermost atom lies at a depth of 0.0 Å for Ga and 0.2 Å for P", "note": "The lattice lengths are the unstrained crystal's, and the bare levels the strained film's.", "hse06_gap_eV": 2.21, "r2scan_rvv10_gap_without_spin_orbit_coupling_eV": 1.79, "spin_orbit_coupling_included": true, "bare_ionisation_energy_eV": 5.2, "bare_electron_affinity_eV": 2.99}, "fit": "2 cells of GaP(100) on 1 of GaN(11-20), with [001] along [0001], in 28.6 Å² and 76 atoms; the film is strained by +1.4% and −4.6% in the plane and +1.7% along its normal", "values": {"valence_offset_eV": 0.87, "conduction_offset_eV": -0.12, "work_of_separation_J_per_m2": 1.81, "shortest_distance_across_A": 1.92, "interface_dipole_eV": -0.55, "alignment": "between types I and II, as the two conduction edges are nearly level"}, "standard_errors": {}, "definitions": {"valence_offset_eV": "The film's valence edge less the substrate's.", "conduction_offset_eV": "The film's conduction edge less the substrate's.", "work_of_separation_J_per_m2": "The energy to part the interface into two relaxed slabs, with the film still strained.", "shortest_distance_across_A": "The shortest distance between an atom of the substrate and one of the film.", "interface_dipole_eV": "How far joining raises the film's levels against the substrate's, from where a common vacuum level puts them."}, "search": ["the learned potential PET-MAD, with D3's dispersion, relaxed 32 placings of 2 pairs of endings, and has a work of separation of 1.80 J/m² for this one", "GaN ends, before relaxing and in one cell of its face, in Ga₂N₂, Ga₂N₂ at 1.6 Å", "GaP(100) is made neutral by a partly filled outer plane, and ends, before relaxing and in 2 cells of its face, in Ga, P₂ at 1.4 Å, Ga₂ at 2.7 Å"], "other_endings": ["in the same DFT with GaP ending in P, Ga₂ at 1.4 Å, P₂ at 2.7 Å, which ranks 0.49 J/m² behind: valence offset +1.57 eV, conduction offset +0.58 eV, dipole +1.64 eV and work of separation 1.68 J/m², with a bare ionisation energy of 6.70 eV for GaP and P–N nearest across (its joined cell's furthest atom, of P, moved 0.53 Å; less sure, for states deep in a bare slab's gap)"], "bonding": "shortest distance across 1.92 Å (Ga–N, the film's atom first); contacts within 1.17 times their covalent radii and 0.7 Å of both atoms' shortest: Ga–N 3.5 per nm² at 1.92 Å, P–Ga 7.0 per nm² at 2.41–2.52 Å", "structure": {"cell_A": [[5.183, 0.0, 0.0], [0.0, 5.512, 0.0], [0.0, 0.0, 50.4]], "symbols": "Ga Ga N N Ga Ga N N Ga Ga N N Ga Ga N N Ga Ga N N Ga Ga N N Ga Ga N N Ga Ga N N Ga Ga N N Ga Ga N N Ga Ga N N Ga Ga N N Ga P P Ga Ga P P Ga Ga P P Ga Ga P P Ga Ga P P Ga Ga P P Ga Ga P P Ga", "substrate_atoms": 48, "positions_from_the_learned_potential_A": [[5.06, 0.73, 7.17], [2.46, 4.78, 7.17], [3.25, 0.93, 6.94], [0.66, 4.57, 6.94], [5.18, 3.65, 8.49], [2.59, 1.86, 8.49], [3.23, 3.68, 8.53], [0.64, 1.84, 8.53], [5.18, 0.91, 10.15], [2.59, 4.6, 10.15], [3.22, 0.93, 10.12], [0.63, 4.58, 10.12], [5.18, 3.67, 11.71], [2.59, 1.84, 11.71], [3.23, 3.67, 11.71], [0.64, 1.84, 11.71], [5.18, 0.92, 13.31], [2.59, 4.59, 13.31], [3.23, 0.92, 13.31], [0.64, 4.59, 13.31], [5.18, 3.67, 14.9], [2.59, 1.84, 14.9], [3.23, 3.67, 14.9], [0.64, 1.84, 14.9], [5.18, 0.92, 16.49], [2.59, 4.59, 16.49], [3.23, 0.92, 16.49], [0.64, 4.59, 16.49], [5.18, 3.67, 18.08], [2.59, 1.84, 18.08], [3.23, 3.67, 18.08], [0.64, 1.84, 18.08], [5.18, 0.91, 19.66], [2.59, 4.6, 19.66], [3.23, 0.92, 19.67], [0.64, 4.59, 19.67], [0.0, 3.66, 21.26], [2.58, 1.85, 21.24], [3.23, 3.69, 21.26], [0.64, 1.83, 21.23], [0.02, 0.91, 22.85], [2.58, 4.65, 22.81], [3.25, 0.96, 22.84], [0.63, 4.58, 22.88], [5.15, 3.55, 24.42], [2.55, 1.95, 24.35], [3.22, 3.79, 24.45], [0.69, 1.83, 24.33], [4.57, 5.29, 43.46], [3.07, 1.34, 43.31], [0.89, 3.73, 43.31], [4.58, 2.53, 41.86], [1.99, 5.29, 41.83], [3.29, 3.91, 40.44], [0.68, 1.15, 40.44], [4.58, 5.29, 39.07], [1.99, 2.53, 39.08], [3.28, 1.15, 37.69], [0.69, 3.91, 37.69], [4.58, 2.53, 36.31], [1.99, 5.28, 36.31], [3.28, 3.91, 34.93], [0.69, 1.15, 34.93], [4.58, 5.28, 33.55], [1.99, 2.53, 33.55], [3.28, 1.15, 32.17], [0.69, 3.91, 32.17], [4.55, 2.57, 30.79], [2.0, 5.26, 30.8], [3.26, 3.9, 29.36], [0.7, 1.17, 29.48], [4.65, 5.34, 28.08], [1.97, 2.4, 27.99], [3.46, 1.26, 26.58], [0.62, 3.87, 26.72], [2.49, 4.83, 25.89]], "relaxed_positions_A": [[5.06, 0.73, 7.17], [2.46, 4.78, 7.17], [3.25, 0.93, 6.94], [0.66, 4.57, 6.94], [5.18, 3.65, 8.49], [2.59, 1.86, 8.49], [3.23, 3.68, 8.53], [0.64, 1.84, 8.53], [5.18, 0.91, 10.15], [2.59, 4.6, 10.15], [3.22, 0.93, 10.12], [0.63, 4.58, 10.12], [5.18, 3.67, 11.71], [2.59, 1.84, 11.71], [3.23, 3.67, 11.71], [0.64, 1.84, 11.71], [5.18, 0.92, 13.31], [2.59, 4.59, 13.31], [3.23, 0.92, 13.31], [0.64, 4.59, 13.31], [5.18, 3.67, 14.9], [2.59, 1.84, 14.9], [3.23, 3.67, 14.9], [0.64, 1.84, 14.9], [5.18, 0.92, 16.49], [2.59, 4.59, 16.49], [3.23, 0.92, 16.49], [0.64, 4.59, 16.49], [5.18, 3.67, 18.08], [2.59, 1.84, 18.08], [3.23, 3.67, 18.08], [0.64, 1.84, 18.08], [5.18, 0.91, 19.66], [2.59, 4.6, 19.66], [3.23, 0.92, 19.67], [0.64, 4.59, 19.67], [0.01, 3.66, 21.27], [2.58, 1.86, 21.24], [3.23, 3.69, 21.26], [0.64, 1.83, 21.23], [0.03, 0.9, 22.85], [2.58, 4.65, 22.81], [3.26, 0.96, 22.84], [0.63, 4.58, 22.88], [5.16, 3.54, 24.43], [2.55, 1.96, 24.34], [3.22, 3.79, 24.44], [0.7, 1.82, 24.33], [4.55, 5.3, 43.48], [3.06, 1.35, 43.33], [0.88, 3.74, 43.34], [4.56, 2.54, 41.89], [1.97, 5.3, 41.85], [3.28, 3.92, 40.47], [0.67, 1.16, 40.47], [4.57, 5.3, 39.09], [1.98, 2.54, 39.1], [3.27, 1.16, 37.72], [0.68, 3.92, 37.72], [4.56, 2.54, 36.33], [1.97, 5.29, 36.33], [3.27, 3.92, 34.95], [0.68, 1.16, 34.95], [4.56, 5.29, 33.57], [1.97, 2.54, 33.57], [3.27, 1.16, 32.19], [0.68, 3.92, 32.19], [4.54, 2.57, 30.81], [1.99, 5.26, 30.81], [3.24, 3.9, 29.36], [0.69, 1.17, 29.5], [4.64, 5.34, 28.09], [1.96, 2.4, 28.0], [3.45, 1.26, 26.59], [0.62, 3.88, 26.73], [2.48, 4.83, 25.88]], "largest_force_eV_per_A": 0.022}, "notes_on_the_results": {"warnings": ["GaP's bare levels, and so the dipole, are those of its partly filled plane, and may be far from a real surface's. So may the line-up, where the crystals hardly bond."]}, "run_times": ["structure search with the learned potential PET-MAD and D3 (76 atoms): 128 s on 16 vCPUs (AMD EPYC).", "r²SCAN+rVV10 potentials and edges of a bulk crystal in our DFT code, 2 runs (2 to 4 atoms): 3 to 6 s each on 16 vCPUs (AMD EPYC, Intel Xeon).", "HSE06 band edges of a bulk crystal in our DFT code, 2 runs (2 to 4 atoms): 8 to 9 s each on 16 vCPUs (Intel Xeon).", "r²SCAN+rVV10 relaxation of a slab in our DFT code, 5 runs (28 to 76 atoms): 28 to 134 s each on 16 vCPUs (AMD EPYC).", "r²SCAN+rVV10 single point of a slab in our DFT code, 5 runs (28 to 76 atoms): 14 to 54 s each on 16 vCPUs (AMD EPYC, Intel Xeon)."]}